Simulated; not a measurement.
{"material": "Pbcn W₂C(101) on Pm-3m CsBr(110)", "family": "metals on semiconductors and insulators", "design": {"substrate": "CsBr", "film": "W2C", "fit": 1}, "method": "One abrupt interface between two stoichiometric slabs in vacuum, at 0 K, with the film strained to the substrate. Each crystal was relaxed beforehand in r²SCAN+rVV10 in VASP. The learned potential PET-MAD ranked its faces and endings, and with D3 chose the arrangement, and but for a ferromagnet set the film's thinning and inner displacements and each slab's far face, which DFT holds as they are. r²SCAN+rVV10 in our DFT code (PAW, 480 eV, dipole correction) relaxed up to 6 Å on each side of the interface, and the same atoms of each slab alone, for up to three pairs of endings. The values are those of the pair with the highest work of separation less what its two cuts cost in the potential. Band edges are those of the unstrained bulk crystals in HSE06, plus any spin–orbit shift from r²SCAN in VASP, lined up by the atoms' potentials in each slab's middle, and followed to the interface along any field there.", "check_against_measurements": {"summary": "The barriers were compared with published measurements on 249 pairs, whatever face was measured and with a pair's two barriers related by its measured gap, and were 0.45 eV off for electrons and 0.53 for holes (root mean square), with the largest misses on wide gaps. Their differences between two substrates under one metal beat predicting none, though for electrons only narrowly without the gaps of over 5 eV, but those between two metals on one substrate didn't: they were 0.44 eV off against 0.38, though 70% of those measured at 0.2 eV or more had the right sign. The works were compared with those of 62 pairs, mostly from liquid drops on ceramics or glass and then raised by 28% (the median by which the solid metals' calculated surface energies exceed their liquids' measured surface tensions), and were 0.76 J/m² too high on average, most of all on nitrides, SiC and diamond, and their differences were worse than predicting none (1.04 against 0.54 J/m²). The dipole is unchecked. Where two metals' barriers were calculated to differ by 0.65 eV or more, the measured difference was typically a third of that, so a ranking of metals is the calculation's, and may not hold in real contacts. The 25 electron barriers that were calculated at 0.6 eV or less, with 1.5 eV or more for holes, were 0.5 eV too low on average. About a fifth of the library was added after this comparison: most of its magnets, ordered alloys and semimetals, every crystal of over 24 atoms, and those with Pr, Nd or a noble gas. Eleven electron barriers with those metals, seven of them Cr's, were then 0.77 eV off, or 0.43 without Cr on BN, which was 2.2 eV too low. Three more were stopped unfinished.", "properties": {"electron barrier": {"bar": "missed, with an error in a change of substrate of 0.63 eV, against a bar of 0.40 and 1.31 for predicting no change", "least_change_taken_as_resolved": "0.65 eV"}, "hole barrier": {"bar": "missed, with an error in a change of substrate of 0.80 eV, against a bar of 0.40 and 1.71 for predicting no change", "least_change_taken_as_resolved": "0.8 eV"}}, "failed": {"a barrier's change between two metals on one substrate": "an error of 0.44 eV, against a bar of 0.40 and 0.38 for predicting no change", "work of separation": "an error in a change of 1.04 J/m², against a bar of 0.45 and 0.54 for predicting no change"}}, "known_limit": "Against measurements of liquid metals on crystals with a gap, this method's works of separation did worse than predicting no change. They are those of ideal, clean faces, and can be many times the measured ones, above all on diamond, SiC and nitrides. Where a line on other endings gives only their values, their warnings weren't printed. Such an ending may have a field, charge in its bands, next to no gap or rearranged atoms, as about half of those in a test of junctions did.", "warnings": ["Nothing tests whether the two crystals would react, or whether this interface could be grown. Other faces, endings or oxygen contents can give very different values."], "substrate": {"formula": "CsBr", "space_group": "Pm-3m", "lattice_lengths_A": [4.271, 4.271, 4.271], "face": "(110)", "cells_in_the_ending": 1, "outer_planes_before_relaxing": "CsBr, CsBr at 3.0 Å", "hse06_gap_eV": 5.57, "spin_orbit_coupling_included": true, "bare_ionisation_energy_eV": 6.08, "bare_electron_affinity_eV": 0.51}, "film": {"formula": "W2C", "space_group": "Pbcn", "lattice_lengths_A": [4.705, 6.063, 5.194], "face": "(101)", "cells_in_the_ending": 1, "outer_planes_before_relaxing": "W, W₂ at 1.2 Å, WC₂ at 1.5 Å, W at 1.7 Å", "bare_work_function_eV": 4.28}, "fit": "3 cells of W₂C(101) on 5 of CsBr(110), with [010] along [1-10], in 129.0 Å² and 186 atoms; the film is strained by +1.6% and −0.4% in the plane and −0.2% along its normal", "values": {"electron_barrier_eV": 1.36, "hole_barrier_eV": 4.2, "work_of_separation_J_per_m2": 0.78, "shortest_distance_across_A": 2.61, "interface_dipole_eV": 2.41}, "standard_errors": {"work_of_separation_J_per_m2": 0.06, "electron_barrier_eV": 0.22, "hole_barrier_eV": 0.22, "interface_dipole_eV": 0.1, "shortest_distance_across_A": 0.05}, "definitions": {"electron_barrier_eV": "The substrate's conduction edge less the Fermi level.", "hole_barrier_eV": "The Fermi level less the substrate's valence edge.", "work_of_separation_J_per_m2": "The energy to part the interface into two relaxed slabs, with the film still strained.", "shortest_distance_across_A": "The shortest distance between an atom of the substrate and one of the film.", "interface_dipole_eV": "How far joining raises the film's levels against the substrate's, from where a common vacuum level puts them.", "standard_errors": "Rough allowances for tied endings, a field in a slab or charge in r²SCAN's bands. They aren't statistical, and leave out the method's own error."}, "search": ["the learned potential PET-MAD, with D3's dispersion, relaxed 30 placings of 3 pairs of endings, and has a work of separation of 0.75 J/m² for this one", "CsBr ends, before relaxing and in one cell of its face, in CsBr, CsBr at 3.0 Å", "W₂C ends, before relaxing and in one cell of its face, in W, W₂ at 1.2 Å, WC₂ at 1.5 Å, W at 1.7 Å"], "other_endings": ["in the same DFT with W₂C ending in W₂, WC₂ at 0.4 Å, W at 0.6 Å, W₂ at 1.8 Å, which ranks 0.06 J/m² behind: electron barrier 1.81 eV, hole barrier 3.76 eV, dipole +2.21 eV and work of separation 0.66 J/m²", "in the same DFT with W₂C ending in WC₂, W₂ at 0.5 Å, W₂ at 1.7 Å, WC₂ at 2.1 Å, which ranks 0.11 J/m² behind: electron barrier 2.02 eV, hole barrier 3.55 eV, dipole +2.02 eV and work of separation 0.68 J/m²", "another pair of endings ties with the first, in this ranking or in the potential's alone, so its values could have come first"], "bonding": "shortest distance across 2.61 Å (W–Br, the film's atom first); contacts within 1.17 times their covalent radii and 0.7 Å of both atoms' shortest: W–Br 4.7 per nm² at 2.61–2.99 Å, C–Cs 1.6 per nm² at 3.35–3.46 Å, W–Cs 6.2 per nm² at 3.58–4.34 Å", "structure": {"cell_A": [[0.0, 6.04, 0.0], [-21.355, 0.0, 0.0], [0.0, 0.0, 43.2]], "symbols": "Cs Br Cs Br Cs Br Cs Br Cs Br Cs Br Cs Br Cs Br Cs Br Cs Br Cs Br Cs Br Cs Br Cs Br Cs Br Cs Br Cs Br Cs Br Cs Br Cs Br Cs Br Cs Br Cs Br Cs Br Cs Br Cs Br Cs Br Cs Br Cs Br Cs Br W C C W W W W C C W W W W C C W W W W C C W W W W C C W W W W C C W W W W C C W W W W C C W W W W C C W W W W C C W W W W C C W W W W C C W W W W C C W W W W C C W W W W C C W W W W C C W W W W C C W W W W C C W W W W C C W W W W C C W W W W C C W W W", "substrate_atoms": 60, "positions_from_the_learned_potential_A": [[-17.08, 3.02, 7.03], [-14.95, 6.04, 7.02], [-17.07, 0.01, 10.04], [-14.96, 3.02, 10.04], [-17.08, 3.02, 13.07], [-14.95, 0.0, 13.07], [-17.08, 0.0, 16.09], [-14.95, 3.02, 16.09], [-17.07, 3.06, 19.06], [-14.99, 0.04, 19.12], [-16.98, 0.16, 22.27], [-15.01, 3.13, 22.17], [-12.81, 3.02, 7.03], [-10.68, 6.04, 7.02], [-12.8, 0.01, 10.04], [-10.69, 3.02, 10.04], [-12.81, 3.02, 13.07], [-10.68, 0.0, 13.07], [-12.81, 0.0, 16.09], [-10.68, 3.02, 16.09], [-12.85, 3.05, 19.06], [-10.71, 0.02, 19.26], [-13.02, 0.05, 22.05], [-11.34, 3.23, 22.54], [-8.54, 3.02, 7.03], [-6.41, 6.04, 7.02], [-8.53, 0.01, 10.04], [-6.42, 3.02, 10.04], [-8.54, 3.02, 13.07], [-6.41, 0.0, 13.07], [-8.54, 0.0, 16.09], [-6.41, 3.02, 16.09], [-8.59, 3.01, 18.99], [-6.41, 6.0, 19.19], [-8.78, 5.87, 22.44], [-6.58, 2.95, 21.91], [-4.27, 3.02, 7.03], [-2.14, 6.04, 7.02], [-4.26, 0.01, 10.04], [-2.14, 3.02, 10.04], [-4.27, 3.02, 13.07], [-2.14, 0.0, 13.07], [-4.27, 0.0, 16.09], [-2.14, 3.02, 16.09], [-4.23, 2.98, 19.02], [-2.07, 6.02, 19.2], [-4.15, 5.94, 22.08], [-1.4, 2.96, 22.35], [-21.35, 3.02, 7.03], [-19.22, 6.04, 7.02], [-21.34, 0.01, 10.04], [-19.23, 3.02, 10.04], [0.0, 3.02, 13.07], [-19.22, 0.0, 13.07], [0.0, 0.0, 16.09], [-19.22, 3.02, 16.09], [-21.29, 3.03, 19.05], [-19.16, 0.04, 19.23], [-21.18, 5.96, 22.22], [-19.03, 3.3, 22.54], [-20.34, 0.9, 35.96], [-0.51, 2.21, 36.18], [-18.27, 0.77, 36.02], [-2.03, 0.84, 35.64], [-1.74, 3.66, 35.46], [-18.28, 2.42, 34.57], [-18.37, 5.39, 34.44], [-19.77, 3.88, 34.38], [-16.23, 5.39, 34.25], [-21.19, 5.38, 34.07], [-21.19, 2.39, 34.04], [-16.4, 3.88, 32.82], [-16.38, 0.87, 32.77], [-17.86, 2.37, 32.53], [-0.05, 0.84, 32.55], [-19.29, 0.83, 32.28], [-19.33, 3.85, 32.2], [-0.17, 2.38, 31.09], [-0.2, 5.4, 31.04], [-1.66, 3.86, 30.79], [-19.43, 5.41, 30.79], [-17.32, 5.38, 30.52], [-17.37, 2.37, 30.48], [-19.55, 3.87, 29.35], [-19.6, 0.84, 29.31], [-21.04, 2.38, 29.07], [-17.48, 0.84, 29.04], [-1.12, 0.84, 28.78], [-1.16, 3.86, 28.72], [-17.59, 2.37, 27.59], [-17.62, 5.43, 27.5], [-19.06, 3.89, 27.31], [-1.27, 5.38, 27.27], [-20.52, 5.46, 26.98], [-20.53, 2.38, 27.04], [-1.47, 3.72, 25.95], [-1.43, 0.98, 25.96], [-17.16, 2.31, 25.31], [-20.75, 0.82, 25.4], [-18.62, 0.81, 25.51], [-18.6, 3.79, 25.32], [-20.88, 2.63, 24.48], [-13.22, 0.9, 35.96], [-14.75, 2.21, 36.18], [-11.15, 0.77, 36.02], [-16.26, 0.84, 35.64], [-15.98, 3.66, 35.46], [-11.16, 2.42, 34.57], [-11.25, 5.39, 34.44], [-12.65, 3.88, 34.38], [-9.11, 5.39, 34.25], [-14.07, 5.38, 34.07], [-14.07, 2.39, 34.04], [-9.28, 3.88, 32.82], [-9.27, 0.87, 32.77], [-10.74, 2.37, 32.53], [-14.28, 0.84, 32.55], [-12.18, 0.83, 32.28], [-12.21, 3.85, 32.2], [-14.4, 2.38, 31.09], [-14.44, 5.4, 31.04], [-15.89, 3.86, 30.79], [-12.32, 5.41, 30.79], [-10.2, 5.38, 30.52], [-10.25, 2.37, 30.48], [-12.44, 3.88, 29.35], [-12.49, 0.84, 29.31], [-13.93, 2.38, 29.06], [-10.37, 0.83, 29.05], [-15.37, 0.84, 28.75], [-15.39, 3.87, 28.72], [-10.47, 2.38, 27.61], [-10.5, 5.43, 27.52], [-11.93, 3.9, 27.32], [-15.49, 5.38, 27.24], [-13.39, 5.45, 26.95], [-13.39, 2.38, 27.04], [-15.68, 3.7, 25.93], [-15.63, 0.98, 25.93], [-10.0, 2.32, 25.39], [-13.59, 0.84, 25.38], [-11.46, 0.81, 25.5], [-11.43, 3.8, 25.32], [-13.67, 2.67, 24.48], [-6.1, 0.9, 35.96], [-7.63, 2.21, 36.18], [-4.04, 0.77, 36.02], [-9.14, 0.84, 35.64], [-8.86, 3.66, 35.46], [-4.04, 2.42, 34.57], [-4.13, 5.39, 34.44], [-5.53, 3.88, 34.38], [-1.99, 5.39, 34.25], [-6.95, 5.38, 34.07], [-6.95, 2.39, 34.04], [-2.16, 3.88, 32.82], [-2.15, 0.87, 32.77], [-3.63, 2.37, 32.53], [-7.16, 0.84, 32.55], [-5.06, 0.83, 32.28], [-5.09, 3.85, 32.2], [-7.29, 2.38, 31.09], [-7.32, 5.4, 31.04], [-8.77, 3.86, 30.79], [-5.2, 5.41, 30.79], [-3.08, 5.38, 30.52], [-3.13, 2.37, 30.48], [-5.32, 3.87, 29.37], [-5.37, 0.84, 29.32], [-6.82, 2.38, 29.09], [-3.24, 0.84, 29.06], [-8.25, 0.84, 28.77], [-8.28, 3.86, 28.73], [-3.35, 2.38, 27.63], [-3.39, 5.44, 27.55], [-4.83, 3.9, 27.34], [-8.37, 5.36, 27.26], [-6.26, 5.47, 27.01], [-6.29, 2.36, 27.09], [-8.51, 3.7, 25.92], [-8.51, 0.96, 25.97], [-2.93, 2.34, 25.36], [-6.48, 0.83, 25.42], [-4.36, 0.81, 25.51], [-4.4, 3.77, 25.38], [-6.55, 2.64, 24.48]], "relaxed_positions_A": [[-17.08, 3.02, 7.03], [-14.95, 6.04, 7.02], [-17.07, 0.01, 10.04], [-14.96, 3.02, 10.04], [-17.08, 3.02, 13.07], [-14.95, 0.0, 13.07], [-17.08, 0.0, 16.09], [-14.95, 3.02, 16.09], [-17.07, 3.05, 19.11], [-14.97, 0.02, 19.06], [-16.94, 0.12, 22.26], [-14.92, 3.07, 22.09], [-12.81, 3.02, 7.03], [-10.68, 6.04, 7.02], [-12.8, 0.01, 10.04], [-10.69, 3.02, 10.04], [-12.81, 3.02, 13.07], [-10.68, 0.0, 13.07], [-12.81, 0.0, 16.09], [-10.68, 3.02, 16.09], [-12.81, 3.04, 19.1], [-10.69, 0.02, 19.14], [-12.94, 0.01, 22.08], [-11.16, 3.18, 22.4], [-8.54, 3.02, 7.03], [-6.41, 6.04, 7.02], [-8.53, 0.01, 10.04], [-6.42, 3.02, 10.04], [-8.54, 3.02, 13.07], [-6.41, 0.0, 13.07], [-8.54, 0.0, 16.09], [-6.41, 3.02, 16.09], [-8.62, 3.01, 19.06], [-6.4, 5.99, 19.11], [-8.66, 5.9, 22.39], [-6.57, 2.88, 21.88], [-4.27, 3.02, 7.03], [-2.14, 6.04, 7.02], [-4.26, 0.01, 10.04], [-2.14, 3.02, 10.04], [-4.27, 3.02, 13.07], [-2.14, 0.0, 13.07], [-4.27, 0.0, 16.09], [-2.14, 3.02, 16.09], [-4.21, 2.99, 19.08], [-2.07, 6.01, 19.1], [-4.13, 6.01, 22.07], [-1.4, 2.86, 22.28], [-21.35, 3.02, 7.03], [-19.22, 6.04, 7.02], [-21.34, 0.01, 10.04], [-19.23, 3.02, 10.04], [0.0, 3.02, 13.07], [-19.22, 0.0, 13.07], [0.0, 0.0, 16.09], [-19.22, 3.02, 16.09], [-21.27, 3.01, 19.08], [-19.16, 0.03, 19.17], [-21.22, 5.88, 22.24], [-19.03, 3.27, 22.47], [-20.31, 0.9, 35.97], [-0.49, 2.21, 36.19], [-18.25, 0.77, 36.03], [-2.0, 0.84, 35.64], [-1.72, 3.66, 35.47], [-18.26, 2.42, 34.58], [-18.35, 5.39, 34.45], [-19.75, 3.88, 34.39], [-16.21, 5.39, 34.25], [-21.16, 5.38, 34.08], [-21.16, 2.39, 34.05], [-16.37, 3.88, 32.83], [-16.36, 0.87, 32.78], [-17.84, 2.37, 32.54], [-0.02, 0.84, 32.56], [-19.27, 0.83, 32.29], [-19.31, 3.86, 32.21], [-0.15, 2.38, 31.1], [-0.18, 5.4, 31.05], [-1.63, 3.86, 30.8], [-19.41, 5.41, 30.8], [-17.3, 5.39, 30.53], [-17.35, 2.37, 30.49], [-19.57, 3.87, 29.35], [-19.6, 0.83, 29.3], [-21.05, 2.37, 29.07], [-17.48, 0.83, 29.04], [-1.14, 0.83, 28.79], [-1.13, 3.88, 28.73], [-17.63, 2.38, 27.59], [-17.64, 5.43, 27.5], [-19.08, 3.91, 27.32], [-1.29, 5.38, 27.26], [-20.55, 5.46, 26.98], [-20.57, 2.43, 27.03], [-1.46, 3.67, 25.99], [-1.46, 1.0, 25.98], [-17.17, 2.33, 25.29], [-20.75, 0.85, 25.41], [-18.62, 0.82, 25.53], [-18.63, 3.79, 25.33], [-20.84, 2.61, 24.43], [-13.2, 0.9, 35.97], [-14.73, 2.21, 36.19], [-11.13, 0.77, 36.03], [-16.24, 0.84, 35.64], [-15.95, 3.66, 35.47], [-11.14, 2.42, 34.58], [-11.23, 5.39, 34.45], [-12.63, 3.88, 34.39], [-9.09, 5.39, 34.25], [-14.05, 5.38, 34.08], [-14.05, 2.39, 34.05], [-9.26, 3.88, 32.83], [-9.24, 0.87, 32.78], [-10.72, 2.37, 32.54], [-14.26, 0.84, 32.56], [-12.15, 0.83, 32.29], [-12.19, 3.86, 32.21], [-14.38, 2.38, 31.1], [-14.42, 5.4, 31.05], [-15.87, 3.86, 30.8], [-12.29, 5.41, 30.8], [-10.18, 5.39, 30.53], [-10.23, 2.37, 30.49], [-12.46, 3.88, 29.35], [-12.48, 0.83, 29.31], [-13.94, 2.38, 29.08], [-10.37, 0.83, 29.04], [-15.38, 0.84, 28.78], [-15.37, 3.88, 28.72], [-10.51, 2.39, 27.6], [-10.52, 5.44, 27.49], [-11.95, 3.92, 27.31], [-15.52, 5.39, 27.26], [-13.42, 5.46, 26.93], [-13.41, 2.4, 27.05], [-15.68, 3.69, 25.97], [-15.67, 1.0, 25.97], [-10.01, 2.33, 25.33], [-13.62, 0.89, 25.35], [-11.48, 0.85, 25.53], [-11.47, 3.8, 25.32], [-13.72, 2.73, 24.48], [-6.08, 0.9, 35.97], [-7.61, 2.21, 36.19], [-4.01, 0.77, 36.03], [-9.12, 0.84, 35.64], [-8.84, 3.66, 35.47], [-4.02, 2.42, 34.58], [-4.11, 5.39, 34.45], [-5.51, 3.88, 34.39], [-1.97, 5.39, 34.25], [-6.93, 5.38, 34.08], [-6.93, 2.39, 34.05], [-2.14, 3.88, 32.83], [-2.13, 0.87, 32.78], [-3.6, 2.37, 32.54], [-7.14, 0.84, 32.56], [-5.04, 0.83, 32.29], [-5.07, 3.86, 32.21], [-7.26, 2.38, 31.1], [-7.3, 5.4, 31.05], [-8.75, 3.86, 30.8], [-5.18, 5.41, 30.8], [-3.06, 5.39, 30.53], [-3.11, 2.37, 30.49], [-5.35, 3.88, 29.38], [-5.36, 0.84, 29.32], [-6.82, 2.37, 29.09], [-3.24, 0.83, 29.05], [-8.27, 0.84, 28.79], [-8.25, 3.89, 28.73], [-3.38, 2.38, 27.63], [-3.39, 5.44, 27.53], [-4.84, 3.9, 27.35], [-8.39, 5.38, 27.27], [-6.29, 5.47, 26.96], [-6.29, 2.36, 27.08], [-8.52, 3.69, 25.97], [-8.55, 0.98, 25.99], [-2.96, 2.34, 25.28], [-6.51, 0.89, 25.35], [-4.37, 0.82, 25.55], [-4.39, 3.82, 25.39], [-6.55, 2.75, 24.48]], "largest_force_eV_per_A": 0.077}, "run_times": ["structure search with the learned potential PET-MAD and D3 (186 atoms): 200 s on 16 vCPUs (AMD EPYC).", "r²SCAN+rVV10 potentials and edges of a bulk crystal in our DFT code (2 atoms): 4 s on 16 vCPUs (Intel Xeon).", "HSE06 band edges of a bulk crystal in our DFT code (2 atoms): 6 s on 16 vCPUs (AMD EPYC).", "r²SCAN+rVV10 relaxation of a slab in our DFT code, 7 runs (60 to 186 atoms): 42 to 1,469 s each on 16 vCPUs (AMD EPYC, Intel Xeon).", "r²SCAN+rVV10 single point of a slab in our DFT code, 3 runs (186 atoms): 211 to 351 s each on 60 vCPUs (AMD EPYC).", "r²SCAN+rVV10 single point of a slab in our DFT code, 4 runs (60 to 126 atoms): 54 to 286 s each on 16 vCPUs (AMD EPYC)."]}